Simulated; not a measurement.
{"series": "The 180° wall on (100), with the tetragonal pattern reversed and the polar layers in register, moving so that the threefold oxygens pass through the cations' plane, into the next tetrahedron along c, in bulk HfO₂ that is strained across its polar axis", "what_changes": "the strain along b", "about": "These values are gathered from the members' own records, and the series may have further members that aren't given here. A pair of members is compared in the methods that have both. The methods disagree on it if two put it in opposite orders, each by more than any stated margin, and it's otherwise too close to tell if one is within that margin. Signs are counted likewise. A percentage is null where the mean size is within the margin. Agreement between methods doesn't show that they're right.", "quantities": [{"quantity": "the wall's energy, in mJ/m²", "methods_and_checks": ["Plane-wave PAW DFT at 0 K in the DFT code. r²SCAN+rVV10, r²SCAN and PBEsol each have their own structures, and the LDA and HSE06 are single points on the first's, scaled to their own lattices. No directly measured wall energy was found to check these against."], "members": [{"member": "−1.5%", "r²SCAN+rVV10": 232.9, "r²SCAN": 254.0, "PBEsol": 228.6, "LDA": 227.3, "HSE06": 275.8}, {"member": "0%", "r²SCAN+rVV10": 268.1, "r²SCAN": 290.7, "PBEsol": 262.4, "LDA": 260.6, "HSE06": 314.1}, {"member": "+1.5%", "r²SCAN+rVV10": 301.7, "r²SCAN": 318.4, "PBEsol": 291.5, "LDA": 295.9, "HSE06": 339.9}, {"member": "+3%", "r²SCAN+rVV10": 313.1, "r²SCAN": 330.7, "PBEsol": 301.7, "LDA": 304.4, "HSE06": 351.7}], "agreement": {"margin": 2.0, "all methods": {"on_each_member's_sign": {"agree": 4, "disagree": 0}, "on_each_pair's_order": {"agree": 6, "disagree": 0}}, "r²SCAN against r²SCAN+rVV10": {"on_each_member's_sign": {"agree": 4, "disagree": 0}, "on_each_pair's_order": {"agree": 6, "disagree": 0}, "mean_difference": 19.5, "mean_absolute_difference_as_percent_of_the_mean_size": 7.0, "mean_absolute_difference_in_changes_between_members_as_percent_of_their_mean_size": 7.7}, "PBEsol against r²SCAN+rVV10": {"on_each_member's_sign": {"agree": 4, "disagree": 0}, "on_each_pair's_order": {"agree": 6, "disagree": 0}, "mean_difference": -7.9, "mean_absolute_difference_as_percent_of_the_mean_size": 2.8, "mean_absolute_difference_in_changes_between_members_as_percent_of_their_mean_size": 9.4}, "LDA against r²SCAN+rVV10": {"on_each_member's_sign": {"agree": 4, "disagree": 0}, "on_each_pair's_order": {"agree": 6, "disagree": 0}, "mean_difference": -6.9, "mean_absolute_difference_as_percent_of_the_mean_size": 2.5, "mean_absolute_difference_in_changes_between_members_as_percent_of_their_mean_size": 4.0}, "HSE06 against r²SCAN+rVV10": {"on_each_member's_sign": {"agree": 4, "disagree": 0}, "on_each_pair's_order": {"agree": 6, "disagree": 0}, "mean_difference": 41.4, "mean_absolute_difference_as_percent_of_the_mean_size": 14.9, "mean_absolute_difference_in_changes_between_members_as_percent_of_their_mean_size": 10.1}}}, {"quantity": "the barrier to one step of the whole wall, in mJ/m²", "methods_and_checks": ["Plane-wave PAW DFT at 0 K in the DFT code. r²SCAN+rVV10, r²SCAN and PBEsol each have their own structures, and the LDA and HSE06 are single points on the first's, scaled to their own lattices. These barriers are for a periodic cell, and none has been checked against a measurement. In AlN eight defects' effects on one changed by 100% of their mean size, on average, in a cell of twice the area."], "members": [{"member": "−1.5%", "r²SCAN+rVV10": 36.5, "r²SCAN": 33.6, "PBEsol": 38.6, "LDA": 46.7, "HSE06": 38.2}, {"member": "0%", "r²SCAN+rVV10": 30.5, "r²SCAN": 28.5, "PBEsol": 32.7, "LDA": 39.4, "HSE06": 31.8}, {"member": "+1.5%", "r²SCAN+rVV10": 19.1, "r²SCAN": 24.4, "PBEsol": 24.0, "LDA": 22.6, "HSE06": 28.5}, {"member": "+3%", "r²SCAN+rVV10": 23.3, "r²SCAN": 29.2, "PBEsol": 28.0, "LDA": 25.8, "HSE06": 33.8}], "agreement": {"margin": 2.0, "all methods": {"on_each_member's_sign": {"agree": 4, "disagree": 0}, "on_each_pair's_order": {"agree": 5, "disagree": 0, "too_close_to_tell": 1}}, "r²SCAN against r²SCAN+rVV10": {"on_each_member's_sign": {"agree": 4, "disagree": 0}, "on_each_pair's_order": {"agree": 5, "disagree": 0, "too_close_to_tell": 1}, "mean_difference": 1.57, "mean_absolute_difference_as_percent_of_the_mean_size": 14.7, "mean_absolute_difference_in_changes_between_members_as_percent_of_their_mean_size": 56.7}, "PBEsol against r²SCAN+rVV10": {"on_each_member's_sign": {"agree": 4, "disagree": 0}, "on_each_pair's_order": {"agree": 6, "disagree": 0}, "mean_difference": 3.48, "mean_absolute_difference_as_percent_of_the_mean_size": 12.7, "mean_absolute_difference_in_changes_between_members_as_percent_of_their_mean_size": 18.4}, "LDA against r²SCAN+rVV10": {"on_each_member's_sign": {"agree": 4, "disagree": 0}, "on_each_pair's_order": {"agree": 6, "disagree": 0}, "mean_difference": 6.28, "mean_absolute_difference_as_percent_of_the_mean_size": 22.9, "mean_absolute_difference_in_changes_between_members_as_percent_of_their_mean_size": 48.0}, "HSE06 against r²SCAN+rVV10": {"on_each_member's_sign": {"agree": 4, "disagree": 0}, "on_each_pair's_order": {"agree": 5, "disagree": 0, "too_close_to_tell": 1}, "mean_difference": 5.72, "mean_absolute_difference_as_percent_of_the_mean_size": 20.9, "mean_absolute_difference_in_changes_between_members_as_percent_of_their_mean_size": 59.4}}}]}